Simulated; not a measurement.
{"reaction": "NbCl5 + (CH3)3CNH2 → Nb((CH3)3CNH)Cl4 + HCl", "what": "Protolysis in the gas: the (CH3)3CNH of (CH3)3CNH2 takes the place of Cl on Nb, and that leaves with its H.", "about": "One reaction of two uncharged molecules in the gas. The first is a precursor for atomic layer or chemical vapour deposition, a fragment of one or the product of its earlier exchanges, and the other a co-reactant, etchant, by-product or radical that it may meet. Such reactions run where doses overlap, and are only analogues of those on a surface. The reaction was listed by rule, so the same pair may react faster in another way, and its molecules may never have been made. Each is taken as a monomer, though some, such as BH3 and many of Al's, dimerise. Formulas show which atoms are joined, and no multiple bonds.", "method": {"program": "PySCF 2.15.1, in Gaussian basis sets with density fitting. Elements beyond Kr have scalar-relativistic core potentials, and lighter ones no relativity.", "search": "The learned potential OrbMol-v2 searched each molecule's shapes, conformers and spins. It sought the path from random guesses with the bonds half made, and by drawing the free molecules together, and followed each saddle down on both sides. Isomers of one complex are taken to interconvert freely.", "structures": "The lowest few forms of each molecule and the lowest path's saddles were relaxed in ωB97X-D3(BJ), in def2-TZVP with def2-SVP on C and H. So were that path's intermediates, and the reactants' complex and the deepest one where the potential binds them by over 34 kJ/mol, in one whole spin. That functional also gave the harmonic vibrations (by finite differences), the dipoles, the Mayer bond orders and the Hirshfeld charges, whose free atoms are spherical, spin-restricted Hartree–Fock ones.", "energies": "Single points on those structures in def2-TZVPD, with no counterpoise correction. ωB97M-V is the main method, and each molecule has the spin that is lowest in it. Open shells are unrestricted, and so is a singlet saddle, pair's complex or molecule with a partly filled d shell, where ωB97X-D3(BJ) finds that lower. Those states were tested for stability only in that functional, from which the others start. The d⁰ molecules of Cr, Ru and Os were tested too, unless a doubt says otherwise, but are taken as open shells only where all four functionals prefer that by 8 kJ/mol or more, since exact exchange favours it. Other singlet molecules are restricted and untested. r²SCAN has no exact exchange, and usually puts barriers too low. Spin–orbit coupling is left out, but for the levels of free O, OH and halogen atoms, which are from separate first-order PBE0 runs in our DFT code.", "thermal_terms": "Ideal gases at 1 bar, of rigid rotors with unscaled harmonic vibrations, each in one conformer. The entropy of modes under about 100 cm⁻¹ is damped by Grimme's formula. All the methods share these terms.", "rates": "Transition-state theory from the free reactants over each saddle, with Eckart's tunnelling. That is in series with their meeting, as hard spheres 5 Å across, and with the products' parting, by detailed balance with such a meeting (or for a single product, with its falling apart at kT/h). They're forward rates, in the limit of high pressure, with any complex in a steady state. An error of 10 kJ/mol changes one eightfold at 300 °C. The shared entropies' error can be tenfold too, and isn't in the spread."}, "known_errors": ["Against measurements on small molecules, ωB97M-V missed three of our five marks. Its reaction enthalpies are off by 7 kJ/mol on average (8%) in 27 cases with no transition metal, which passed, and by 20 (24%) in 14 with one, which missed. Its 16 rates of abstraction are off threefold on average, which passed. Its 12 other rates are off twentyfold, and their changes between like cases by 106%, which missed. The worst are its only two of transition metals: Ti(NMe2)4 with NH3 is ten million times too slow, for no known reason, and Fe(CO)4 with H2, which changes spin, 20,000 times too fast. Its 20 activation energies are off by 7 kJ/mol (42%), which missed. In that order CCSD(T), which lacks that Ti case, is off by 6%, 16%, elevenfold, eightfold and 21%. Four more cases have no calculated rate. Nearly all the rates are of silanes and germanes, and none is of Mo, W, Ru, Rh or Ir, nor of an exchange between centres, a silylation, an addition to an oxo or a transfer of O.", "In 47 random cases with a rate, most of them small, a separate search from other random starts gave one over ten times higher in 1 (2%), by 300,000 times, and over ten times lower in 2.", "DFT refines only the potential's lowest saddle for a stage, unless that fails. "], "molecules": {"NbCl5": {"spin": "singlet", "reacting_bonds": ["Nb–Cl 2.30 Å, order 1.13"], "charges_e": ["Nb +0.74"], "dipole_D": 0.02, "symmetry_number": 6}, "(CH3)3CNH2": {"spin": "singlet", "reacting_bonds": ["H–N 1.02 Å, order 0.99"], "dipole_D": 1.29, "symmetry_number": 1}, "Nb((CH3)3CNH)Cl4": {"spin": "singlet", "reacting_bonds": ["Nb–N 1.88 Å, order 1.30"], "charges_e": ["Nb +0.77"], "dipole_D": 5.23, "symmetry_number": 1}, "HCl": {"spin": "singlet", "reacting_bonds": ["H–Cl 1.28 Å, order 0.99"], "dipole_D": 1.26, "symmetry_number": 1}}, "reaction_enthalpy_at_298_K_kJ_mol": {"ωB97M-V": 3.0, "PW6B95-D3(BJ)": 9.6, "PBE0-D3(BJ)": 9.1, "r²SCAN-D4": 15.5, "range": "12.5 kJ/mol, 134% of their mean size", "signs": "agree"}, "of_which_zero_point_kJ_mol": -13.1, "reaction_entropy_at_298_K_J_mol_K": -15.6, "ωB97M-V_reaction_free_energy_at_1_bar_kJ_mol": {"100 °C": 9.4, "200 °C": 11.6, "300 °C": 13.7, "400 °C": 15.7}, "paths": [{"whole_spin": "singlet", "tries": 160, "path": "The lowest found. A lower one may exist.", "stages": [{"saddle_between": "the reactants' complex and the products' complex, by descents on the potential, whose saddle is like this one", "imaginary_mode_cm-1": "458i", "enthalpy_over_the_free_reactants_at_298_K_kJ_mol": {"ωB97M-V": 28.3, "PW6B95-D3(BJ)": 30.1, "PBE0-D3(BJ)": 24.6, "r²SCAN-D4": 25.9, "range": "5.5 kJ/mol, 20% of their mean size", "signs": "agree"}, "of_which_zero_point_kJ_mol": -9.5, "entropy_at_298_K_J_mol_K": -175.4, "parting": ["Nb–Cl 2.85 Å, order 0.46", "H–N 1.59 Å, order 0.14"], "forming": ["Nb–N 2.04 Å, order 0.88", "H–Cl 1.39 Å, order 0.73"], "charge_on_the_first_reactants_atoms_e": -0.03, "structure_Å": "Nb 0.00 0.00 0.00; Cl -1.08 2.57 -0.60; Cl -1.99 -0.69 -0.89; Cl 1.86 1.24 0.65; Cl 0.89 -2.04 0.27; Cl -0.94 0.42 2.05; C -0.92 0.71 -3.84; H -0.88 1.82 -3.83; H -1.79 0.39 -3.26; H -1.05 0.38 -4.88; C 0.38 0.13 -3.27; C 1.57 0.67 -4.08; H 2.52 0.26 -3.70; H 1.48 0.38 -5.14; H 1.61 1.77 -4.03; C 0.38 -1.40 -3.35; H 1.31 -1.82 -2.93; H 0.30 -1.73 -4.40; H -0.47 -1.84 -2.80; N 0.60 0.58 -1.86; H -0.30 1.85 -1.50; H 1.49 1.04 -1.79"}], "lowest_complexes_found": [{"what": "the reactants' complex", "enthalpy_over_the_free_reactants_at_298_K_kJ_mol": {"ωB97M-V": -117.9, "PW6B95-D3(BJ)": -115.3, "PBE0-D3(BJ)": -114.2, "r²SCAN-D4": -109.3, "range": "8.6 kJ/mol, 8% of their mean size", "signs": "agree"}, "entropy_at_298_K_J_mol_K": -180.1, "parting": ["Nb–Cl 2.32 Å, order 1.11", "H–N 1.02 Å, order 0.95"], "forming": ["Nb–N 2.35 Å, order 0.41", "H–Cl 2.73 Å, order 0.00"], "charge_on_the_first_reactants_atoms_e": -0.2}]}], "rates": {"°C": [100, 200, 300, 400], "log10_rate_constant_cm3_per_molecule_and_s": {"ωB97M-V": [-19.6, -18.6, -17.9, -17.5], "PW6B95-D3(BJ)": [-19.8, -18.8, -18.1, -17.6], "PBE0-D3(BJ)": [-19.0, -18.2, -17.6, -17.2], "r²SCAN-D4": [-19.2, -18.3, -17.7, -17.3], "range": [0.8, 0.6, 0.5, 0.4]}, "ωB97M-V_log10_chance_per_collision": [-10.0, -9.1, -8.5, -8.0], "ωB97M-V_limited_at_300_°C_by": "a saddle", "ωB97M-V_tunnelling_factor_at_the_highest_saddle": [1.2, 1.1, 1.1, 1.0]}, "run_times": ["search over shapes, conformers and spins, with the learned potential OrbMol-v2, 4 runs (2 to 20 atoms): 10 to 164 s each on 4 vCPUs (AMD EPYC).", "ωB97X-D3(BJ) relaxations and vibrations, and single points in four functionals, in PySCF (6 atoms): 462 s on 8 vCPUs (AMD EPYC).", "ωB97X-D3(BJ) relaxations and vibrations, and single points in four functionals, in PySCF, 2 runs (2 to 16 atoms): 8 to 340 s each on 4 vCPUs (AMD EPYC).", "ωB97X-D3(BJ) relaxations and vibrations, and single points in four functionals, in PySCF (20 atoms): 1,256 s on 16 vCPUs (AMD EPYC).", "search for a reaction's path, with the learned potential OrbMol-v2, 2 runs (22 atoms): 410 to 748 s each on 16 vCPUs (AMD EPYC, Intel Xeon).", "ωB97X-D3(BJ) saddle search and vibrations, and single points in four functionals, in PySCF (22 atoms): 2,405 s on 16 vCPUs (AMD EPYC).", "ωB97X-D3(BJ) relaxation of a complex, its vibrations, and single points in four functionals, in PySCF (22 atoms): 2,636 s on 16 vCPUs (AMD EPYC)."]}